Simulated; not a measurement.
{"material": "P2₁/m TaSe₃(001) on Pca2₁ HfO₂(110)", "family": "metals on semiconductors and insulators", "design": {"substrate": "HfO2 Pca2_1", "film": "TaSe3", "fit": 1}, "method": "One abrupt interface between two stoichiometric slabs in vacuum, at 0 K, with the film strained to the substrate. Indices are on the axes of each space group's standard setting. Each crystal was relaxed beforehand in r²SCAN+rVV10 in VASP. The learned potential PET-MAD ranked its faces and endings, and with D3 chose the arrangement, and but for magnetic metals and some other magnets set the film's thinning and inner displacements and each slab's far face, which DFT holds as they are. r²SCAN+rVV10 in our DFT code (PAW, 480 eV, dipole correction) relaxed up to 6 Å on each side of the interface, and the same atoms of each slab alone, for up to three pairs of endings. The values are those of the pair with the highest work of separation less the cost of its two cuts, which is the potential's less what the bare slabs gain in DFT. Band edges are those of the unstrained bulk crystals in HSE06, plus any spin–orbit shift from r²SCAN in VASP, lined up by the atoms' potentials in each slab's middle, and followed to the interface along any field there.", "check_against_measurements": {"summary": "The barriers were compared with published measurements on 249 pairs, whatever face was measured and with a pair's two barriers related by its measured gap, and were 0.45 eV off for electrons and 0.53 for holes (root mean square), with the largest misses on wide gaps. Their differences between two substrates under one metal beat predicting none, though for electrons only narrowly without the gaps of over 5 eV, but those between two metals on one substrate didn't: they were 0.44 eV off against 0.38, though 70% of those measured at 0.2 eV or more had the right sign. The works were compared with those of 62 pairs, mostly from liquid drops on ceramics or glass and then raised by 28% (the median by which the solid metals' calculated surface energies exceed their liquids' measured surface tensions), and were 0.76 J/m² too high on average, most of all on nitrides, SiC and diamond, and their differences were worse than predicting none (1.04 against 0.54 J/m²). The dipole is unchecked. Where two metals' barriers were calculated to differ by 0.65 eV or more, the measured difference was typically a third of that, so a ranking of metals is the calculation's, and may not hold in real contacts. The 25 electron barriers that were calculated at 0.6 eV or less, with 1.5 eV or more for holes, were 0.5 eV too low on average. About a fifth of the library was added after this comparison: most of its magnets, ordered alloys and semimetals, every crystal of over 24 atoms, and those with Pr, Nd or a noble gas. Eleven electron barriers with those metals, seven of them Cr's, were then 0.77 eV off, or 0.43 without Cr on BN, which was 2.2 eV too low. Three more were stopped unfinished.", "properties": {"electron barrier": {"bar": "missed, with an error in a change of substrate of 0.63 eV, against a bar of 0.40 and 1.31 for predicting no change", "least_change_taken_as_resolved": "0.65 eV"}, "hole barrier": {"bar": "missed, with an error in a change of substrate of 0.80 eV, against a bar of 0.40 and 1.71 for predicting no change", "least_change_taken_as_resolved": "0.8 eV"}}, "failed": {"a barrier's change between two metals on one substrate": "an error of 0.44 eV, against a bar of 0.40 and 0.38 for predicting no change", "work of separation": "an error in a change of 1.04 J/m², against a bar of 0.45 and 0.54 for predicting no change"}}, "known_limit": "Against measurements of liquid metals on crystals with a gap, this method's works of separation did worse than predicting no change. They are those of ideal, clean faces, and can be many times the measured ones, above all on diamond, SiC and nitrides.", "warnings": ["Nothing tests how far the two crystals would react in time, or whether this interface could be grown. Other faces, endings or oxygen contents can give very different values."], "substrate": {"formula": "HfO2", "space_group": "Pca2_1", "lattice_lengths_A": [5.223, 5.015, 5.037], "face": "(110)", "cells_in_the_ending": 1, "outer_planes_before_relaxing": "HfO₃, Hf at 0.4 Å, O at 0.9 Å, O at 1.3 Å", "on_the_relaxed_bare_face": "each element's outermost atom lies at a depth of 0.0 Å for O and 0.4 Å for Hf", "hse06_gap_eV": 6.04, "r2scan_rvv10_gap_without_spin_orbit_coupling_eV": 4.95, "spin_orbit_coupling_included": true, "bare_ionisation_energy_eV": 7.11, "bare_electron_affinity_eV": 1.07}, "film": {"formula": "TaSe3", "space_group": "P2_1/m", "lattice_lengths_A": [9.876, 3.516, 10.539], "face": "(001)", "cells_in_the_ending": 1, "outer_planes_before_relaxing": "Se, Se₂ at 0.6 Å, Ta at 1.1 Å, Ta at 2.5 Å", "on_the_relaxed_bare_face": "each element's outermost atom lies at a depth of 0.0 Å for Se and 1.4 Å for Ta", "note": "The lattice lengths are the unstrained crystal's, and the bare levels the strained film's.", "bare_work_function_eV": 5.65}, "fit": "2 cells of TaSe₃(001) on 2 of HfO₂(110), with [010] along [1-10], in 72.9 Å² and 184 atoms; the film is strained by +3.0% and +2.0% in the plane and −0.8% along its normal", "values": {"electron_barrier_eV": 4.44, "hole_barrier_eV": 1.6, "work_of_separation_J_per_m2": 0.58, "shortest_distance_across_A": 2.82, "interface_dipole_eV": 0.15}, "standard_errors": {}, "definitions": {"electron_barrier_eV": "The substrate's conduction edge less the Fermi level.", "hole_barrier_eV": "The Fermi level less the substrate's valence edge.", "work_of_separation_J_per_m2": "The energy to part the interface into two relaxed slabs, with the film still strained.", "shortest_distance_across_A": "The shortest distance between an atom of the substrate and one of the film.", "interface_dipole_eV": "How far joining raises the film's levels against the substrate's, from where a common vacuum level puts them."}, "search": ["the learned potential PET-MAD, with D3's dispersion, relaxed 64 placings of 2 pairs of endings, and has a work of separation of 0.71 J/m² for this one", "HfO₂ ends, before relaxing and in one cell of its face, in HfO₃, Hf at 0.4 Å, O at 0.9 Å, O at 1.3 Å", "TaSe₃ ends, before relaxing and in one cell of its face, in Se, Se₂ at 0.6 Å, Ta at 1.1 Å, Ta at 2.5 Å"], "other_endings": ["in the same DFT with HfO₂ ending in O, Hf₂O at 0.6 Å, O₂ at 0.9 Å, HfO₃ at 2.4 Å, which ranks 0.06 J/m² behind: electron barrier 3.54 eV, hole barrier 2.50 eV, dipole +0.98 eV and work of separation 0.65 J/m², with a bare ionisation energy of 7.18 eV for HfO₂ and Ta–O nearest across (its joined cell's furthest atom, of O, moved 1.03 Å; less sure, for the start of a reaction or of mixing)"], "bonding": "shortest distance across 2.82 Å (Se–O, the film's atom first); contacts within 1.17 times their covalent radii and 0.7 Å of both atoms' shortest: Se–Hf 5.5 per nm² at 2.93–3.03 Å", "structure": {"cell_A": [[0.0, 7.24, 0.0], [-10.074, 0.0, 0.0], [0.0, 0.0, 50.4]], "symbols": "O O O Hf Hf O O Hf Hf O O O O O O Hf Hf O O Hf Hf O O O O O O Hf Hf O O Hf Hf O O O O O O Hf Hf O O Hf Hf O O O O O O Hf Hf O O Hf Hf O O O O O O Hf Hf O O Hf Hf O O O O O O Hf Hf O O Hf Hf O O O O O O Hf Hf O O Hf Hf O O O O O O Hf Hf O O Hf Hf O O O O O O Hf Hf O O Hf Hf O O O Se Se Se Ta Ta Se Se Se Se Se Se Ta Ta Se Se Se Se Se Se Ta Ta Se Se Se Se Se Se Ta Ta Se Se Se Se Se Se Ta Ta Se Se Se Se Se Se Ta Ta Se Se Se Se Se Se Ta Ta Se Se Se Se Se Se Ta Ta Se Se Se", "substrate_atoms": 120, "positions_from_the_learned_potential_A": [[-3.82, 3.31, 6.53], [-1.64, 0.47, 6.56], [-1.22, 3.24, 6.71], [-5.0, 4.9, 6.97], [-5.1, 1.58, 7.01], [-4.19, 6.81, 7.05], [-1.77, 5.32, 7.87], [-2.51, 3.36, 8.28], [-2.5, 7.16, 8.31], [-3.76, 1.67, 8.63], [-4.29, 4.51, 8.73], [-1.22, 1.63, 8.74], [-3.78, 6.79, 10.11], [-1.81, 3.94, 10.15], [-1.26, 6.7, 10.25], [-5.02, 1.24, 10.42], [-5.06, 5.04, 10.57], [-4.33, 3.07, 11.02], [-1.82, 1.58, 11.46], [-2.52, 6.87, 11.97], [-2.52, 3.38, 12.09], [-3.78, 5.2, 12.24], [-4.34, 0.69, 12.32], [-1.26, 5.09, 12.35], [-3.78, 3.04, 13.76], [-1.82, 0.19, 13.79], [-1.26, 2.92, 13.87], [-5.03, 4.74, 14.01], [-5.03, 1.25, 14.14], [-4.34, 6.54, 14.65], [-1.82, 5.05, 15.08], [-2.52, 3.11, 15.58], [-2.52, 6.85, 15.71], [-3.78, 1.43, 15.86], [-4.34, 4.16, 15.93], [-1.26, 1.32, 15.97], [-3.78, 6.51, 17.37], [-1.82, 3.67, 17.41], [-1.26, 6.39, 17.48], [-5.03, 0.98, 17.63], [-5.03, 4.72, 17.76], [-4.33, 2.78, 18.24], [-1.8, 1.29, 18.71], [-2.52, 6.57, 19.18], [-2.5, 3.11, 19.32], [-3.77, 4.9, 19.47], [-4.31, 0.42, 19.54], [-1.25, 4.8, 19.62], [-3.75, 2.75, 20.98], [-1.77, 7.07, 21.02], [-1.27, 2.68, 21.13], [-5.03, 4.46, 21.37], [-5.03, 1.01, 21.4], [-4.29, 6.29, 21.85], [-1.68, 4.79, 22.68], [-2.59, 2.81, 22.77], [-2.54, 6.69, 22.83], [-3.76, 1.14, 23.0], [-4.2, 3.93, 23.14], [-1.31, 1.04, 23.21], [-8.86, 3.31, 6.53], [-6.67, 0.47, 6.56], [-6.25, 3.24, 6.71], [-10.04, 4.9, 6.97], [-0.06, 1.58, 7.01], [-9.23, 6.81, 7.05], [-6.81, 5.32, 7.87], [-7.55, 3.36, 8.28], [-7.53, 7.16, 8.31], [-8.8, 1.67, 8.63], [-9.32, 4.51, 8.73], [-6.26, 1.63, 8.74], [-8.82, 6.79, 10.11], [-6.85, 3.94, 10.15], [-6.3, 6.7, 10.25], [-10.05, 1.24, 10.42], [-0.02, 5.04, 10.57], [-9.37, 3.07, 11.02], [-6.86, 1.58, 11.46], [-7.55, 6.87, 11.97], [-7.55, 3.38, 12.09], [-8.81, 5.2, 12.24], [-9.38, 0.69, 12.32], [-6.29, 5.09, 12.35], [-8.81, 3.04, 13.76], [-6.86, 0.19, 13.79], [-6.29, 2.92, 13.87], [-10.07, 4.74, 14.01], [-10.07, 1.25, 14.14], [-9.38, 6.54, 14.65], [-6.86, 5.05, 15.08], [-7.55, 3.11, 15.58], [-7.55, 6.85, 15.71], [-8.81, 1.43, 15.86], [-9.38, 4.16, 15.93], [-6.29, 1.32, 15.97], [-8.81, 6.51, 17.37], [-6.86, 3.67, 17.41], [-6.29, 6.39, 17.48], [-10.07, 0.98, 17.63], [-10.07, 4.72, 17.76], [-9.37, 2.78, 18.22], [-6.85, 1.28, 18.69], [-7.58, 6.56, 19.17], [-7.55, 3.11, 19.31], [-8.81, 4.9, 19.47], [-9.38, 0.41, 19.57], [-6.29, 4.81, 19.58], [-8.8, 2.73, 20.97], [-6.79, 7.07, 20.97], [-6.29, 2.69, 21.04], [-10.06, 4.44, 21.44], [-0.01, 0.98, 21.46], [-9.32, 6.26, 21.88], [-6.76, 4.77, 22.53], [-7.59, 2.79, 22.73], [-7.51, 6.69, 22.78], [-8.76, 1.11, 23.02], [-9.23, 3.84, 23.18], [-6.33, 1.08, 23.06], [-0.87, 1.09, 43.87], [-3.93, 1.08, 43.16], [-6.68, 6.51, 42.94], [-2.07, 6.52, 42.47], [-5.85, 1.08, 41.21], [-1.1, 1.09, 40.81], [-7.74, 6.51, 40.66], [-4.01, 6.51, 40.49], [-5.77, 1.07, 38.47], [-2.03, 1.08, 38.36], [-8.65, 6.49, 38.12], [-3.92, 6.5, 37.77], [-7.71, 1.07, 36.41], [-3.06, 1.02, 36.05], [-5.83, 6.49, 35.8], [-9.36, 6.5, 35.34], [-7.42, 1.07, 33.62], [-0.87, 1.07, 33.16], [-3.64, 6.55, 32.92], [-9.07, 6.5, 32.55], [-2.78, 1.07, 31.19], [-8.13, 1.08, 30.85], [-4.67, 6.5, 30.6], [-0.94, 6.49, 30.49], [-2.74, 1.06, 28.46], [-9.12, 1.06, 28.18], [-5.63, 6.48, 28.2], [-0.94, 6.49, 27.7], [-4.76, 1.08, 26.52], [-0.04, 1.06, 25.97], [-2.93, 6.47, 25.78], [-6.14, 6.43, 25.28], [-0.87, 4.71, 43.87], [-3.93, 4.7, 43.16], [-6.68, 2.89, 42.94], [-2.07, 2.9, 42.47], [-5.85, 4.7, 41.21], [-1.1, 4.71, 40.81], [-7.74, 2.89, 40.66], [-4.01, 2.89, 40.49], [-5.77, 4.69, 38.47], [-2.03, 4.7, 38.36], [-8.65, 2.87, 38.12], [-3.92, 2.88, 37.77], [-7.71, 4.69, 36.41], [-3.06, 4.64, 36.05], [-5.83, 2.87, 35.8], [-9.36, 2.88, 35.34], [-7.42, 4.69, 33.62], [-0.87, 4.69, 33.16], [-3.64, 2.93, 32.92], [-9.07, 2.88, 32.55], [-2.78, 4.69, 31.19], [-8.13, 4.7, 30.85], [-4.67, 2.87, 30.6], [-0.94, 2.87, 30.49], [-2.74, 4.67, 28.47], [-9.11, 4.68, 28.2], [-5.65, 2.85, 28.23], [-0.94, 2.87, 27.71], [-4.75, 4.64, 26.52], [-0.03, 4.67, 25.98], [-2.9, 2.85, 25.79], [-6.23, 2.87, 25.35]], "relaxed_positions_A": [[-3.82, 3.31, 6.53], [-1.64, 0.47, 6.56], [-1.22, 3.24, 6.71], [-5.0, 4.9, 6.97], [-5.1, 1.58, 7.01], [-4.19, 6.81, 7.05], [-1.77, 5.32, 7.87], [-2.51, 3.36, 8.28], [-2.5, 7.16, 8.31], [-3.76, 1.67, 8.63], [-4.29, 4.51, 8.73], [-1.22, 1.63, 8.74], [-3.78, 6.79, 10.11], [-1.81, 3.94, 10.15], [-1.26, 6.7, 10.25], [-5.02, 1.24, 10.42], [-5.06, 5.04, 10.57], [-4.33, 3.07, 11.02], [-1.82, 1.58, 11.46], [-2.52, 6.87, 11.97], [-2.52, 3.38, 12.09], [-3.78, 5.2, 12.24], [-4.34, 0.69, 12.32], [-1.26, 5.09, 12.35], [-3.78, 3.04, 13.76], [-1.82, 0.19, 13.79], [-1.26, 2.92, 13.87], [-5.03, 4.74, 14.01], [-5.03, 1.25, 14.14], [-4.34, 6.54, 14.65], [-1.82, 5.05, 15.08], [-2.52, 3.11, 15.58], [-2.52, 6.85, 15.71], [-3.78, 1.43, 15.86], [-4.34, 4.16, 15.93], [-1.26, 1.32, 15.97], [-3.78, 6.51, 17.37], [-1.82, 3.67, 17.41], [-1.26, 6.39, 17.48], [-5.03, 0.98, 17.63], [-5.03, 4.72, 17.76], [-4.34, 2.78, 18.25], [-1.82, 1.28, 18.71], [-2.53, 6.56, 19.17], [-2.5, 3.1, 19.31], [-3.78, 4.91, 19.48], [-4.33, 0.41, 19.55], [-1.26, 4.79, 19.62], [-3.76, 2.75, 21.0], [-1.8, 7.07, 21.02], [-1.27, 2.66, 21.12], [-5.03, 4.46, 21.36], [-5.04, 1.0, 21.4], [-4.32, 6.29, 21.86], [-1.69, 4.78, 22.65], [-2.59, 2.8, 22.76], [-2.55, 6.67, 22.81], [-3.78, 1.14, 23.01], [-4.19, 3.95, 23.17], [-1.33, 1.02, 23.21], [-8.86, 3.31, 6.53], [-6.67, 0.47, 6.56], [-6.25, 3.24, 6.71], [-10.04, 4.9, 6.97], [-0.06, 1.58, 7.01], [-9.23, 6.81, 7.05], [-6.81, 5.32, 7.87], [-7.55, 3.36, 8.28], [-7.53, 7.16, 8.31], [-8.8, 1.67, 8.63], [-9.32, 4.51, 8.73], [-6.26, 1.63, 8.74], [-8.82, 6.79, 10.11], [-6.85, 3.94, 10.15], [-6.3, 6.7, 10.25], [-10.05, 1.24, 10.42], [-0.02, 5.04, 10.57], [-9.37, 3.07, 11.02], [-6.86, 1.58, 11.46], [-7.55, 6.87, 11.97], [-7.55, 3.38, 12.09], [-8.81, 5.2, 12.24], [-9.38, 0.69, 12.32], [-6.29, 5.09, 12.35], [-8.81, 3.04, 13.76], [-6.86, 0.19, 13.79], [-6.29, 2.92, 13.87], [-10.07, 4.74, 14.01], [-10.07, 1.25, 14.14], [-9.38, 6.54, 14.65], [-6.86, 5.05, 15.08], [-7.55, 3.11, 15.58], [-7.55, 6.85, 15.71], [-8.81, 1.43, 15.86], [-9.38, 4.16, 15.93], [-6.29, 1.32, 15.97], [-8.81, 6.51, 17.37], [-6.86, 3.67, 17.41], [-6.29, 6.39, 17.48], [-10.07, 0.98, 17.63], [-10.07, 4.72, 17.76], [-9.38, 2.78, 18.24], [-6.87, 1.28, 18.69], [-7.58, 6.56, 19.15], [-7.55, 3.1, 19.3], [-8.82, 4.9, 19.47], [-9.39, 0.4, 19.57], [-6.3, 4.81, 19.6], [-8.81, 2.73, 20.97], [-6.81, 7.07, 20.97], [-6.29, 2.67, 21.04], [-10.07, 4.43, 21.41], [-0.02, 0.97, 21.44], [-9.34, 6.26, 21.87], [-6.77, 4.76, 22.53], [-7.62, 2.78, 22.7], [-7.54, 6.67, 22.74], [-8.79, 1.1, 23.01], [-9.24, 3.85, 23.18], [-6.36, 1.06, 23.07], [-0.83, 1.04, 43.85], [-3.89, 1.04, 43.14], [-6.64, 6.46, 42.92], [-2.04, 6.47, 42.45], [-5.81, 1.03, 41.19], [-1.06, 1.04, 40.79], [-7.7, 6.46, 40.64], [-3.97, 6.46, 40.48], [-5.73, 1.02, 38.46], [-1.99, 1.03, 38.34], [-8.61, 6.44, 38.1], [-3.88, 6.46, 37.75], [-7.67, 1.02, 36.4], [-3.02, 0.98, 36.03], [-5.79, 6.45, 35.79], [-9.32, 6.46, 35.32], [-7.38, 1.02, 33.61], [-0.84, 1.02, 33.14], [-3.6, 6.5, 32.9], [-9.03, 6.46, 32.54], [-2.74, 1.02, 31.18], [-8.09, 1.03, 30.84], [-4.63, 6.45, 30.58], [-0.9, 6.44, 30.47], [-2.65, 1.01, 28.44], [-9.03, 1.02, 28.25], [-5.56, 6.43, 28.15], [-0.81, 6.44, 27.69], [-4.66, 1.02, 26.48], [-0.04, 1.01, 25.94], [-2.81, 6.43, 25.76], [-5.97, 6.4, 25.2], [-0.83, 4.66, 43.85], [-3.89, 4.66, 43.14], [-6.64, 2.84, 42.92], [-2.04, 2.85, 42.45], [-5.81, 4.65, 41.19], [-1.06, 4.66, 40.79], [-7.7, 2.84, 40.64], [-3.97, 2.84, 40.48], [-5.73, 4.64, 38.46], [-1.99, 4.66, 38.34], [-8.61, 2.82, 38.1], [-3.88, 2.84, 37.75], [-7.67, 4.64, 36.4], [-3.02, 4.6, 36.03], [-5.79, 2.83, 35.79], [-9.32, 2.84, 35.32], [-7.38, 4.64, 33.61], [-0.84, 4.64, 33.14], [-3.6, 2.88, 32.9], [-9.03, 2.84, 32.54], [-2.74, 4.64, 31.18], [-8.09, 4.65, 30.84], [-4.63, 2.83, 30.58], [-0.9, 2.82, 30.47], [-2.66, 4.63, 28.44], [-9.03, 4.64, 28.31], [-5.56, 2.82, 28.18], [-0.81, 2.83, 27.69], [-4.65, 4.61, 26.47], [-0.05, 4.63, 25.94], [-2.79, 2.81, 25.78], [-6.04, 2.8, 25.27]], "largest_force_eV_per_A": 0.068}, "run_times": ["structure search with the learned potential PET-MAD and D3 (184 atoms): 430 s on 16 vCPUs (Intel Xeon).", "r²SCAN+rVV10 potentials and edges of a bulk crystal in our DFT code (12 atoms): 10 s on 16 vCPUs (Intel Xeon).", "HSE06 band edges of a bulk crystal in our DFT code (12 atoms): 11 s on 16 vCPUs (AMD EPYC).", "r²SCAN+rVV10 relaxation of a slab in our DFT code, 5 runs (64 to 184 atoms): 80 to 1,032 s each on 16 vCPUs (AMD EPYC, Intel Xeon).", "r²SCAN+rVV10 single point of a slab in our DFT code, 2 runs (184 atoms): 429 to 626 s each on 60 vCPUs (AMD EPYC, Intel Xeon).", "r²SCAN+rVV10 single point of a slab in our DFT code, 3 runs (64 to 120 atoms): 76 to 375 s each on 16 vCPUs (AMD EPYC, Intel Xeon)."]}